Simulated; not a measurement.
{"formula": "AcCmN2", "space_group": "R-3m", "property": "orbital make-up of the electronic states", "method": {"name": "r²SCAN, with Löwdin's projections of the states", "program": "our DFT code", "known_error": "In our tests on 61 crystals, our DFT code and VASP agreed within 0.05 eV on a centre and 1 point on a share nine times in ten, but another choice of orbitals often changes a share by 10 to 60% of itself, and typically moves a centre by 0.1 eV, or by 0.3 for an early metal's d and 0.7 for a metal's p."}, "notes": ["Our DFT code projects the states on free atoms' orbitals, made orthogonal by Löwdin's method, and our own script averages over energy, so counts and shares are approximate.", "A shell's centre is the mean energy of the middle 80% of its filled states, over all its element's atoms, and its marks are the means around their 10% and 90% points. Its count includes its share of the bonds, so a formally empty shell has one too.", "What a shell has below the lowest energy that is counted, as in the 2s bands of N, O and F, is left out, so its count can be short.", "Energies are from the Fermi level, and states are counted down to −12 eV. A shell may have gaps between its marks, so its centre is a mean and needn't be a level. Weight in a distant band can pull a mark far out, and the centre too.", "In reality the 5f states of Cm are much changed by spin–orbit coupling and by correlation, which are left out, so their figures are only a rough guide.", "Densities of states are of both spins, and are converged to about 5%, except beside narrow peaks and in dips. Those at the Fermi level are averaged over about 0.1 eV, so beside a steep edge they take in its tail.", "The rest of the states lies in shells that aren't named, such as most elements' outer s, or in no orbital, as between the atoms. Most metals' empty p shells aren't projected on, so their neighbours' counts and shares take in part of that weight.", "The d shells of Ac and Cm are wide enough to take in part of the neighbours' states, so their weight in the filled states and at the Fermi level can be too high.", "The f shell of Ac is empty in the free atom, so its count is mixed in from other states, and its weight in the filled states and at the Fermi level depends much on the projection.", "The remaining notes are on the crystal's structure and ground state.", "Nearly all the compounds of Cm from which the hull is built are copies of like elements' compounds, so a missing competing phase is likelier than usual.", "r²SCAN can choose the wrong magnetic order in a metal."], "caution": "The crystal's structure or ground state is in some doubt; see the notes after the results.", "structure": {"cell": {"a": 3.727, "c": 18.411}, "sites": [["Ac", "3a", 0, 0, 0], ["Cm", "3b", 0, 0, 0.5], ["N", "6c", 0, 0, 0.2436]], "relaxed_in": "r²SCAN", "starting_structure": "a guess, made by putting other elements into another crystal's structure, with its cell estimated from like compounds, by learned potentials and a fit to DFT's volumes"}, "values": {"filled_shells": {"Ac 6d": {"electrons_per_atom": 1.4, "centre_eV": -2.12, "lower_mark_eV": -4.3, "upper_mark_eV": -0.8}, "Ac 5f": {"electrons_per_atom": 0.4, "centre_eV": -2.36, "lower_mark_eV": -9.0, "upper_mark_eV": -0.7}, "Cm 6d": {"electrons_per_atom": 1.4, "centre_eV": -2.11, "lower_mark_eV": -5.4, "upper_mark_eV": -0.9}, "Cm 5f": {"electrons_per_atom": 7.1, "centre_eV": -2.34, "lower_mark_eV": -2.9, "upper_mark_eV": -1.5}, "N 2p": {"electrons_per_atom": 4.0, "centre_eV": -1.87, "lower_mark_eV": -3.2, "upper_mark_eV": -0.8}}, "states_at_the_fermi_level_per_eV_per_atom": 0.045, "mean_states_per_eV_per_atom_in_ranges_from_the_fermi_level": {"−1.5 to 0 eV": 0.86, "−0.3 to 0 eV": 0.11, "0 to 0.3 eV": 0.039, "0 to 1.5 eV": 0.15}, "shares_at_the_fermi_level_percent": {"N 2p": 57, "Cm 5f": 17, "Ac 6d": 8, "Ac 5f": 8, "Cm 6d": 7, "the rest": 3}, "states_at_the_fermi_level_per_eV_per_atom_of_its_element": {"Ac 6d": 0.015, "Ac 5f": 0.014, "Cm 6d": 0.013, "Cm 5f": 0.03, "N 2p": 0.051}}, "ground_state": {"method": "r²SCAN", "program": "our DFT code", "energy_above_hull_meV_per_atom": 67, "magnetic_order": "ferromagnetic"}, "notes_on_the_results": {"notes": ["Within 1.5 eV of the Fermi level the density of states, per eV and atom and averaged over about 0.1 eV, is highest (1.52) at −1.20 eV. Within 1.5 eV of the Fermi level it is lowest (0.032) at +0.10 eV.", "The remaining notes are on the crystal's structure and ground state.", "The ground state's bands, in r²SCAN, touch or overlap only slightly, and that functional can close a real gap."]}, "run_times": {"this_property": ["Our DFT code, r²SCAN single point with density of states (4 atoms, 11×11×11 k-mesh, 21×21×21 k-mesh for the density of states, spin-polarised): 48 s on 16 vCPUs (Intel Xeon)."]}}